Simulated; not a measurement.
{"formula": "Ba7Sc(BO3)6", "space_group": "R-3", "property": "phonon spectrum", "method": {"name": "harmonic phonons by finite displacements in r²SCAN", "program": "The DFT code for the forces and phonopy 4.13 for the interpolation, with our own scripts for the force constants and sums", "known_error": "In our tests on crystals that r²SCAN makes magnetic metals, the highest optical frequency at Γ, without any longitudinal shift, was typically 4% from the measured one and at worst 19% (12 crystals), but it gave a stable ferromagnet (hcp Co) a large imaginary mode in two programs."}, "notes": ["The force constants are from frozen waves at 4 distinct wavevectors, on a superlattice that is at least 16 Å across.", "The electrons are smeared by 0.15 eV, which weakens any anomaly that comes from the Fermi surface.", "The sums over the modes are given whether or not the crystal survives to each temperature, and leave out anharmonicity, thermal expansion, the electrons' part and the spins' part.", "The k-points can move a metal's low modes far: in our tests a denser mesh raised one by half in one metal, and made a large imaginary one real in another.", "The spectrum is that of this magnetic state, and weak moments that the real metal lacks could hide an instability.", "An instability that the Fermi surface causes between the calculated wavevectors could be missed, as could a weak one to a uniform strain.", "The Debye temperature is that of a Debye spectrum with the same mean frequency, and can lie far from the usual one, which rests on the sound waves.", "The dispersion's lines are in the reciprocal axes of the conventional cell, and run from Γ up to the wave that doubles the primitive cell. A point with * is interpolated, which is least sure for the lowest branches, and can make a real mode imaginary. Only the lowest and the highest modes are listed, and … stands for the rest.", "Wavevectors q are in the reciprocal axes of the conventional cell. After ≡ comes the shortest equivalent one.", "The remaining notes are on the crystal's structure and ground state.", "Without a U, r²SCAN can turn an insulating oxide or halide with moments into a metal.", "r²SCAN can give a metal moments that are too large, or that the real one lacks, and can choose the wrong order."], "caution": "Some of these results are doubtful; see the notes after them.", "structure": {"cell": {"a": 13.128, "c": 9.672}, "sites": [["Ba", "3a", 0, 0, 0], ["Ba", "18f", 0.0434, 0.4691, 0.3052], ["Sc", "3b", 0, 0, 0.5], ["B", "18f", 0.058, 0.1952, 0.2504], ["O", "18f", 0.0026, 0.2532, 0.2019], ["O", "18f", 0.0397, 0.153, 0.3857], ["O", "18f", 0.0452, 0.8661, 0.168]], "relaxed_in": "r²SCAN", "starting_structure": "a guess, made by putting other elements into another crystal's structure, and relaxing or resizing it with learned potentials"}, "values": {"has_imaginary_modes": false, "highest_frequency_cm-1": 1250, "optical_frequencies_at_gamma_cm-1": [58, 65, 65, 65, 75, 75, 79, 79, 80, 82, 92, 92, 93, 103, 103, 104, 113, 113, 137, 144, 144, 145, 149, 149, 156, 156, 171, 176, 178, 178, 185, 185, 185, 188, 194, 194, 209, 209, 215, 235, 235, 238, 238, 239, 247, 255, 255, 264, 264, 270, 272, 272, 287, 302, 302, 307, 316, 536, 537, 539, 539, 541, 541, 553, 556, 556, 562, 562, 566, 743, 743, 747, 755, 755, 762, 847, 858, 858, 870, 870, 929, 1163, 1164, 1164, 1181, 1181, 1224, 1233, 1239, 1239, 1240, 1242, 1242], "frequencies_at_zone_boundary_cm-1": {"q = (1/2, 0, 1/2)": [43, 49, 49, 56, 57, 58, 60, 68, 73, 79, 82, 83, 83, 86, 90, 93, 98, 100, 106, 111, 113, 133, 142, 144, 146, 149, 158, 158, 161, 168, 173, 174, 180, 181, 184, 189, 190, 191, 199, 204, 217, 220, 224, 232, 239, 241, 243, 245, 250, 256, 256, 258, 265, 270, 275, 286, 299, 302, 310, 314, 535, 536, 537, 538, 543, 544, 548, 556, 558, 559, 562, 567, 743, 744, 746, 755, 758, 759, 861, 861, 869, 870, 874, 907, 1164, 1165, 1167, 1174, 1178, 1226, 1229, 1233, 1238, 1243, 1246, 1250], "q = (0, 1/2, 1) ≡ (1/2, 1/2, 0)": [47, 47, 49, 56, 56, 58, 66, 68, 70, 71, 81, 82, 82, 88, 89, 93, 97, 102, 104, 106, 117, 135, 138, 145, 147, 148, 150, 162, 166, 170, 170, 174, 181, 184, 185, 188, 194, 197, 199, 206, 213, 216, 227, 233, 236, 239, 242, 247, 248, 257, 259, 260, 261, 272, 277, 283, 300, 301, 304, 322, 533, 534, 540, 541, 542, 545, 549, 552, 554, 558, 565, 568, 743, 744, 746, 755, 758, 758, 850, 862, 867, 868, 886, 909, 1163, 1165, 1165, 1171, 1178, 1230, 1232, 1234, 1238, 1243, 1249, 1249], "q = (0, 0, 3/2) ≡ (0, 1, 1/2)": [49, 49, 49, 49, 59, 66, 69, 72, 72, 72, 72, 74, 83, 83, 84, 84, 98, 101, 101, 112, 117, 144, 144, 145, 145, 145, 152, 152, 152, 167, 178, 178, 182, 182, 187, 194, 194, 194, 195, 203, 203, 210, 231, 231, 238, 238, 242, 245, 261, 261, 263, 263, 267, 281, 281, 286, 296, 299, 299, 313, 534, 534, 537, 537, 542, 546, 546, 546, 559, 559, 567, 570, 743, 743, 748, 755, 755, 760, 851, 865, 865, 878, 878, 906, 1165, 1165, 1168, 1172, 1172, 1231, 1231, 1232, 1238, 1247, 1247, 1247]}, "dispersion_cm-1": {"(ζ, 0, 0)": {"ζ = 0": [0, 0, 0, 58, 65, 65, 65, 75, 75, 79, 79, 81, 82, 92, 92, 93, 103, 103, 104, 113, 113, 137, 144, 144, "…", 1224, 1233, 1239, 1239, 1240, 1242, 1242], "ζ = 3/4*": [46, 48, 51, 57, 60, 63, 66, 67, 70, 70, 75, 79, 84, 87, 90, "…", 1233, 1239, 1245, 1247, 1249], "ζ = 3/2": [47, 47, 49, 56, 57, 58, 66, 68, 70, 71, 81, 82, 82, 88, 89, "…", 1234, 1238, 1243, 1249, 1249]}, "(ζ, ζ, 0)": {"ζ = 0": [0, 0, 0, 58, 65, 65, 65, 75, 75, 79, 79, 81, 82, 92, 92, 93, 103, 103, 104, 113, 113, 137, 144, 144, "…", 1224, 1233, 1239, 1239, 1240, 1242, 1242], "ζ = 1/3*": [36, 40, 49, 56, 62, 64, 65, 69, 70, 72, 79, 80, 85, 87, 90, "…", 1235, 1236, 1242, 1247, 1249], "ζ = 1/2": [47, 47, 49, 56, 57, 58, 66, 68, 70, 71, 81, 82, 82, 88, 89, "…", 1234, 1238, 1243, 1249, 1249]}, "(0, 0, ζ)": {"ζ = 0": [0, 0, 0, 58, 65, 65, 65, 75, 75, 79, 79, 81, 82, 92, 92, 93, 103, 103, 104, 113, 113, 137, 144, 144, "…", 1224, 1233, 1239, 1239, 1240, 1242, 1242], "ζ = 3/4*": [49, 49, 53, 55, 55, 60, 62, 62, 70, 79, 79, 81, 84, 89, 89, 95, 95, 96, 111, 111, 112, 134, "…", 1231, 1231, 1231, 1234, 1247, 1248, 1248], "ζ = 3/2": [49, 49, 49, 49, 59, 66, 69, 72, 72, 72, 72, 74, 83, 83, 84, 84, 98, 101, 101, 112, 117, 143, 143, "…", 1231, 1231, 1232, 1237, 1247, 1247, 1247]}}, "density_of_states": {"bin_width_cm-1": 100, "percent_of_modes": [18, 22, 19, 3, 0, 12, 0, 6, 5, 1, 0, 5, 7]}, "mean_frequency_cm-1": 426, "mean_frequency_by_element_cm-1": {"Ba": 91, "Sc": 256, "B": 854, "O": 423}, "debye_temperature_of_the_mean_frequency_K": 817, "widest_gap_cm-1": 234, "branch_groups": [{"branches": 21, "range_cm-1": [0, 117], "kinetic_energy_percent": {"Ba": 88}}, {"branches": 35, "range_cm-1": [132, 288], "kinetic_energy_percent": {"O": 81}}, {"branches": 4, "range_cm-1": [295, 322], "kinetic_energy_percent": {"O": 63, "Sc": 30}}, {"branches": 12, "range_cm-1": [533, 570], "kinetic_energy_percent": {"O": 89, "B": 11}}, {"branches": 6, "range_cm-1": [743, 762], "kinetic_energy_percent": {"B": 80, "O": 20}}, {"branches": 5, "range_cm-1": [847, 886], "kinetic_energy_percent": {"O": 99}}, {"branches": 1, "range_cm-1": [901, 929], "kinetic_energy_percent": {"O": 99}}, {"branches": 5, "range_cm-1": [1163, 1181], "kinetic_energy_percent": {"B": 70, "O": 29}}, {"branches": 7, "range_cm-1": [1222, 1250], "kinetic_energy_percent": {"B": 72, "O": 28}}], "zero_point_energy_meV_per_atom": 79.2, "vibrational_free_energy_meV_per_atom": {"50 K": 79, "100 K": 76, "200 K": 63, "298 K": 43, "600 K": -52, "1000 K": -230}, "vibrational_entropy_J_per_K_mol_atoms": {"50 K": 2.7, "100 K": 7.7, "200 K": 16.3, "298 K": 22.8, "600 K": 36.8, "1000 K": 48.5}, "isochoric_heat_capacity_J_per_K_mol_atoms": {"50 K": 4.8, "100 K": 9.9, "200 K": 14.9, "298 K": 17.7, "600 K": 22.0, "1000 K": 23.7}, "isochoric_specific_heat_at_298_K_J_per_g_K": 0.417, "mean_on_site_force_constant_N_per_m": {"Ba": 83, "Sc": 199, "B": 560, "O": 261}, "rms_displacement_along_one_axis_at_298_K_Å": {"Ba": 0.104, "Sc": 0.081, "B": 0.092, "O": 0.113}, "rms_displacement_along_one_axis_at_0_K_Å": {"Ba": 0.04, "Sc": 0.043, "B": 0.056, "O": 0.065}, "rms_displacement_by_axis_at_298_K_Å": {"Ba": {"c": 0.1, "perpendicular to c": 0.105}, "Sc": {"c": 0.076, "perpendicular to c": 0.083}, "B": {"c": 0.089, "perpendicular to c": 0.094}, "O": {"c": 0.106, "perpendicular to c": 0.116}}}, "ground_state": {"method": "r²SCAN", "program": "dft", "energy_above_hull_meV_per_atom": 9, "magnetic_order": "ferromagnetic", "kind_of_order_is_decided_in_this_method": false}, "notes_on_the_results": {"notes": ["The zone's boundary is listed only where a wave doubles the cell. The softest mode there has 77% of its kinetic energy on Ba and 16% on O. Ba moves furthest.", "It's calculated as a metal, without LO–TO splitting, so if the real crystal has a gap, the top of each band of modes may be too low.", "The forces are those of its calculated ferromagnetic order at 0 K.", "The remaining notes are on the crystal's structure and ground state.", "The magnetic order is undecided, since the lowest states are too close to rank with confidence.", "The ground state's Fermi level lies less than 0.1 eV below a gap of about 4.8 eV, with 1 hole between them for every 32 atoms. A functional without exact exchange, or a high symmetry, can spread out a carrier that the real crystal traps."]}, "run_times": {"this_property": ["r²SCAN single point, 150 runs (spin-polarised): from 36 s (32 atoms, 128 k-points) to 4.2 min (64 atoms, 64 k-points) on 16 vCPUs (AMD EPYC), summing to 6.2 h.", "phonopy, phonon spectrum and thermal properties from given force constants (32 atoms): 3 s on 4 vCPUs (AMD EPYC).", "phonopy, phonon density of states from given force constants (32 atoms): 3 s on 4 vCPUs (AMD EPYC).", "phonopy, phonon dispersion from given force constants (32 atoms): 2 s on 4 vCPUs (AMD EPYC).", "Together these used 100 vCPU-hours."]}}